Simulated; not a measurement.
{"series": "Paramagnetic P on a site of O, at the charge 0, with S = 1/2", "what_changes": "the host or the site, and with them perhaps the atom that holds the spin", "about": "These values are gathered from the members' own records, and the series may have further members that aren't given here. A pair of members is compared in the methods that have both. The methods disagree on it if two put it in opposite orders, each by more than any stated margin, and it's otherwise too close to tell if one is within that margin. Signs are counted likewise. A percentage is null where the mean size is within the margin. Agreement between methods doesn't show that they're right.", "quantities": [{"quantity": "the isotropic hyperfine coupling of ³¹P, in MHz", "methods_and_checks": ["These are calculated by DFT in VASP, in HSE06, a dielectric-dependent PBE0, r²SCAN and PBEsol, all at HSE06's static structure, with no spin–orbit coupling. Even in the hybrids, a small isotropic part can be off by tens of per cent or more for that reason, as each record's tests on radicals show. Each cell has one k-point. For the same spin density a coupling goes as 1/S. Against measured couplings, HSE06's median error in size was 7% for nuclei other than transition-metal guests' own, which passed our check, and 39% for those, which missed it: d³ and d⁵ ions were too small, and the d⁷ and d⁸ ions of Co, Ni and Cu too large."], "members": [{"member": "P_O(0) in crystalline InGaZnO₄, with Ga and Zn ordered in rows", "note": "on site 3 of O's 4 kinds (2 Ga and 2 Zn at a mean 2.03 Å in the crystal); never the lowest charge", "HSE06": 204.0, "DD-PBE0": 197.0, "r²SCAN": 281.0}, {"member": "P_O(0) in monoclinic HfO₂", "note": "on site 2 of O's 2 kinds (3 Hf at a mean 2.08 Å in the crystal); never the lowest charge", "HSE06": 128.0, "DD-PBE0": 118.0, "r²SCAN": 205.0}, {"member": "P_O(0) in rock-salt MgO", "HSE06": 3.6, "DD-PBE0": -4.62}, {"member": "P_O(0) in wurtzite ZnO", "note": "averaged over more symmetry than its spin has in this cell", "HSE06": 21.0, "DD-PBE0": 15.6}, {"member": "P_O(0) in α-Al₂O₃", "HSE06": 102.0, "DD-PBE0": 102.0}, {"member": "P_O(0) in α-quartz SiO₂", "HSE06": 135.0, "DD-PBE0": 160.0, "r²SCAN": 241.0}, {"member": "P_O(0) in β-Ga₂O₃", "note": "on site 1 of O's 3 kinds (3 Ga at a mean 1.91 Å in the crystal); never the lowest charge", "HSE06": 365.0, "DD-PBE0": 364.0, "r²SCAN": 446.0, "PBEsol": 344.0}]}, {"quantity": "the net spin in the space that is nearer to the guest than to any other atom, in electrons", "methods_and_checks": ["These are calculated by DFT in VASP, in HSE06, a dielectric-dependent PBE0, r²SCAN and PBEsol, all at HSE06's static structure, with no spin–orbit coupling. Even in the hybrids, a small isotropic part can be off by tens of per cent or more for that reason, as each record's tests on radicals show. Each cell has one k-point. For the same spin density a coupling goes as 1/S. Against measured couplings, HSE06's median error in size was 7% for nuclei other than transition-metal guests' own, which passed our check, and 39% for those, which missed it: d³ and d⁵ ions were too small, and the d⁷ and d⁸ ions of Co, Ni and Cu too large."], "members": [{"member": "P_O(0) in crystalline InGaZnO₄, with Ga and Zn ordered in rows", "note": "on site 3 of O's 4 kinds (2 Ga and 2 Zn at a mean 2.03 Å in the crystal); never the lowest charge", "HSE06": 0.582, "DD-PBE0": 0.582, "r²SCAN": 0.551, "PBEsol": 0.488}, {"member": "P_O(0) in monoclinic HfO₂", "note": "on site 2 of O's 2 kinds (3 Hf at a mean 2.08 Å in the crystal); never the lowest charge", "HSE06": 0.622, "DD-PBE0": 0.618, "r²SCAN": 0.613, "PBEsol": 0.564}, {"member": "P_O(0) in rock-salt MgO", "HSE06": 0.594, "DD-PBE0": 0.607, "r²SCAN": 0.583, "PBEsol": 0.537}, {"member": "P_O(0) in wurtzite ZnO", "note": "averaged over more symmetry than its spin has in this cell", "HSE06": 0.549, "DD-PBE0": 0.544, "r²SCAN": 0.501, "PBEsol": 0.445}, {"member": "P_O(0) in α-Al₂O₃", "HSE06": 0.636, "DD-PBE0": 0.644, "r²SCAN": 0.634, "PBEsol": 0.593}, {"member": "P_O(0) in α-quartz SiO₂", "HSE06": 0.791, "DD-PBE0": 0.804, "r²SCAN": 0.784, "PBEsol": 0.753}, {"member": "P_O(0) in β-Ga₂O₃", "note": "on site 1 of O's 3 kinds (3 Ga at a mean 1.91 Å in the crystal); never the lowest charge", "HSE06": 0.666, "DD-PBE0": 0.669, "r²SCAN": 0.653, "PBEsol": 0.596}], "agreement": {"margin": 0.02, "all methods": {"on_each_member's_sign": {"agree": 7, "disagree": 0}, "on_each_pair's_order": {"agree": 17, "disagree": 0, "too_close_to_tell": 4}}, "DD-PBE0 against HSE06": {"on_each_member's_sign": {"agree": 7, "disagree": 0}, "on_each_pair's_order": {"agree": 18, "disagree": 0, "too_close_to_tell": 3}, "mean_difference": 0.004, "mean_absolute_difference_as_percent_of_the_mean_size": 1.0, "mean_absolute_difference_in_changes_between_members_as_percent_of_their_mean_size": 10.3}, "r²SCAN against HSE06": {"on_each_member's_sign": {"agree": 7, "disagree": 0}, "on_each_pair's_order": {"agree": 18, "disagree": 0, "too_close_to_tell": 3}, "mean_difference": -0.0173, "mean_absolute_difference_as_percent_of_the_mean_size": 2.7, "mean_absolute_difference_in_changes_between_members_as_percent_of_their_mean_size": 20.3}, "PBEsol against HSE06": {"on_each_member's_sign": {"agree": 7, "disagree": 0}, "on_each_pair's_order": {"agree": 18, "disagree": 0, "too_close_to_tell": 3}, "mean_difference": -0.0663, "mean_absolute_difference_as_percent_of_the_mean_size": 10.5, "mean_absolute_difference_in_changes_between_members_as_percent_of_their_mean_size": 33.4}}}]}